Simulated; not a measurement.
{"formula": "Cs2NaPO4", "space_group": "P2_1/m", "property": "Bader charges", "method": {"name": "r²SCAN, with Bader's analysis of the density", "program": "our DFT code", "known_error": "In our tests on over 100 crystals, our DFT code's and VASP's mean charges of an element differed by 0.01 e in the median, and by about 0.3 e at most, in perchlorates, where our DFT code's match a calculation with all the electrons."}, "notes": ["A Bader charge is not an oxidation state: in a salt it's usually smaller, and in an alloy it also counts how the atoms share the space.", "Our own script averages the atoms' charges, and gives any maximum of the density on a bond between two like atoms of a non-metal or metalloid to those atoms.", "The remaining notes are on the crystal's structure and ground state.", "The gap in r²SCAN is typically 20 to 30% too narrow, by our tests."], "structure": {"cell": {"a": 5.916, "b": 6.018, "c": 8.132, "beta": 92.2}, "sites": [["Cs", "2e", 0.1586, 0.25, 0.19], ["Cs", "2e", 0.7021, 0.25, 0.4949], ["Na", "2e", 0.6396, 0.25, 0.9774], ["P", "2e", 0.2108, 0.25, 0.767], ["O", "2e", 0.2021, 0.25, 0.5769], ["O", "2e", 0.9666, 0.25, 0.8305], ["O", "4f", 0.3399, 0.0412, 0.8335]], "relaxed_in": "r²SCAN", "starting_structure": "a guess, made by putting other elements into another crystal's structure, and relaxing or resizing it with learned potentials"}, "values": {"mean_charges_e": {"Cs": 0.86, "Na": 0.89, "P": 3.83, "O": -1.61}, "mean_basin_volumes_Å3": {"Cs": 32.5, "Na": 8.4, "P": 2.9, "O": 17.1}}, "ground_state": {"method": "r²SCAN", "program": "our DFT code", "energy_above_hull_meV_per_atom": 0, "magnetic_order": "none"}, "run_times": {"this_property": ["Our DFT code, r²SCAN single point with Bader charges (16 atoms, 140 k-points): 8 s on 16 vCPUs (AMD EPYC)."]}}